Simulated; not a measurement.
{"formula": "NbBeBi", "space_group": "Cmcm", "property": "orbital make-up of the electronic states", "method": {"name": "r²SCAN+rVV10, with Löwdin's projections of the states", "program": "our DFT code", "known_error": "In our tests on 61 crystals, our DFT code and VASP agreed within 0.05 eV on a centre and 1 point on a share nine times in ten, but another choice of orbitals often changes a share by 10 to 60% of itself, and typically moves a centre by 0.1 eV, or by 0.3 for an early metal's d and 0.7 for a metal's p."}, "notes": ["Our DFT code projects the states on free atoms' orbitals, made orthogonal by Löwdin's method, and our own script averages over energy, so counts and shares are approximate.", "A shell's centre is the mean energy of the middle 80% of its filled states, over all its element's atoms, and its marks are the means around their 10% and 90% points. Its count includes its share of the bonds, so a formally empty shell has one too.", "Energies are from the Fermi level, and states are counted down to −17 eV. A shell may have gaps between its marks, so its centre is a mean and needn't be a level. Weight in a distant band can pull a mark far out, and the centre too.", "Densities of states are of both spins, and are converged to about 5%, except beside narrow peaks and in dips. Those at the Fermi level are averaged over about 0.1 eV, so beside a steep edge they take in its tail.", "The rest of the states lies in shells that aren't named, such as most elements' outer s, or in no orbital, as between the atoms. Most metals' empty p shells aren't projected on, so their neighbours' counts and shares take in part of that weight.", "These states are calculated without spin–orbit coupling, which would split Bi 6p."], "structure": {"cell": {"a": 3.501, "b": 19.097, "c": 3.496}, "sites": [["Nb", "4c", 0, 0.0624, 0.25], ["Be", "4c", 0, 0.469, 0.25], ["Bi", "4c", 0, 0.3356, 0.25]], "relaxed_in": "r²SCAN+rVV10", "starting_structure": "a guess, made by putting other elements into another crystal's structure, and relaxing or resizing it with learned potentials"}, "values": {"filled_shells": {"Nb 4d": {"electrons_per_atom": 4.2, "centre_eV": -2.25, "lower_mark_eV": -4.9, "upper_mark_eV": -0.6}, "Bi 6s": {"electrons_per_atom": 1.8, "centre_eV": -10.66, "lower_mark_eV": -12.2, "upper_mark_eV": -4.1}, "Bi 6p": {"electrons_per_atom": 3.1, "centre_eV": -2.87, "lower_mark_eV": -5.3, "upper_mark_eV": -0.9}}, "states_at_the_fermi_level_per_eV_per_atom": 0.34, "mean_states_per_eV_per_atom_in_ranges_from_the_fermi_level": {"−1.5 to 0 eV": 0.45, "−0.3 to 0 eV": 0.36, "0 to 0.3 eV": 0.42, "0 to 1.5 eV": 0.5}, "shares_at_the_fermi_level_percent": {"Nb 4d": 56, "Bi 6p": 31, "Bi 6s": 2, "the rest": 11}, "states_at_the_fermi_level_per_eV_per_atom_of_its_element": {"Nb 4d": 0.58, "Bi 6s": 0.022, "Bi 6p": 0.32}}, "ground_state": {"method": "r²SCAN+rVV10", "program": "our DFT code", "energy_above_hull_meV_per_atom": 8, "magnetic_order": "none"}, "notes_on_the_results": {"notes": ["Within 1.5 eV of the Fermi level the density of states, per eV and atom and averaged over about 0.1 eV, is highest (0.81) at the lower end of that range. Within 1.5 eV of the Fermi level it is lowest (0.33) at −0.05 eV."]}, "run_times": {"this_property": ["Our DFT code, r²SCAN+rVV10 single point with density of states (6 atoms, 10×10×10 k-mesh, 19×19×19 k-mesh for the density of states): 34 s on 16 vCPUs (Intel Xeon)."]}}